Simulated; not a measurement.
{"property": "nucleation of a metal on a surface: a small cluster, flat against heaped", "metal": "Mn", "atoms": 3, "substrate": "Ru(0001)", "series": ["Mn clusters on Ru(0001), by the number of atoms", "Clusters of 3 atoms on Ru(0001), by the metal", "Clusters of 3 Mn atoms, by the substrate"], "slab": "The slab was cut from the bulk crystal, and its lowest 32 atoms are held. Its cell has 64 atoms.", "method": "Plane-wave PAW DFT, with a dipole correction, a 3×3 k-mesh and 0.15 eV of Gaussian smearing, from which the energies are extrapolated to none. r²SCAN+rVV10 (cutoff 510 eV) chose the structures. RPBE (420 eV) and PBEsol (420 eV) relaxed those again wherever they give a value, with no wider search. Each of these has its own lattice constant, with r²SCAN+rVV10's c/a. In the DFT code each final energy had a search for lower electronic states with collinear spins, which doesn't try every magnetic order. There is no spin–orbit, zero-point or thermal term, and no vibrations were calculated. The free atom is in each method's lowest state, which needn't be the real atom's.", "search": "The learned potentials PET-MAD-S v1.6.0 and PET-OMat-S v1.0.0 (with D3) relaxed 200 random, grown and altered starts, and any that split or came within 4.3 Å of its periodic image was dropped. r²SCAN+rVV10 at 450 eV on a 2×2 k-mesh shifted off Γ began to relax 10 of their low structures, and went on with 6, of which 1 had the full settings. A potential also chose some of the relaxations' steps, but every structure here ends on DFT's own forces (at most 0.06 eV/Å, or 0.08 in the other relaxed methods).", "definitions": "A cluster is heaped if an atom sits on top of others, or stands over 1.2 Å above one and clearly further from the slab, so an upright one counts. Any other is called flat, and can be tilted, puckered or even three-dimensional. Either may be a saddle. One under which a bond of the slab has parted counts apart, as reacted. Reactions, alloying and defects weren't searched for. But for their difference, the energies are of the lower of flat and heaped, and a positive binding is a gain.", "known_errors": "This method missed our own marks against measurements. In r²SCAN+rVV10, dimers' binding on metals had a median error of 47% (0.09 eV; always guessing the measured median gives 34%), too strong in 6 of 14, with the right sign in 10 of 11 changes over 0.1 eV. Lone atoms' binding, nearly all on metals, had a median error of 26% (0.53 eV; always guessing the measured median gives 15%), too strong in 21 of 26, with the right sign in 48 of 62 changes over 0.1 eV. Whether the flat cluster of six is the lower gave the observed wetting in 50 of 59 pairs, and wrongly said 'wets' in 9 and 'does not wet' in 0, while guessing that metals alone are wetted gets 50. No nitride, silica or passivated face was among these. A search of twice the effort from another seed, on 25 random pairs of this sort, ended over 0.1 eV lower for 8 of 129 structures and as much higher for 1 (by at most 1.2 eV, or 11% of that one's binding against free atoms). It found 6 forms that the first hadn't, and missed 3. With a denser mesh (and a metal one layer thicker) or a wider sheet, the binding per atom of 12 clusters of four against free atoms moved by at most 0.09 eV (2%). Heaped less flat moved by at most 0.11 eV (10% of its mean size), but for one case whose new search missed the lowest heap, by 2.0 eV.", "energies_eV": {"binding per atom, against lone adatoms": {"r²SCAN+rVV10": 0.07, "RPBE": 0.1, "PBEsol": 0.15}, "binding of the last atom, against a lone adatom": {"r²SCAN+rVV10": 0.2, "RPBE": 0.25, "PBEsol": 0.35}, "binding per atom, against free atoms": {"r²SCAN+rVV10": 3.71, "RPBE": 3.16, "PBEsol": 4.13}}, "agreement_on_the_sign": {"binding per atom, against lone adatoms": "all 3 methods agree"}, "forms_not_found": {"heaped": "Of the heaped structures that r²SCAN+rVV10 followed, 2 became flat."}, "structures_in_r²SCAN+rVV10": {"surface_cell_ang": [[10.79, 0.0], [5.39, 9.34]], "flat": {"shape": "planar", "raised_atoms": 0, "distances_between_neighbours_ang": [2.86, 2.86, 2.92], "each_atom's_nearest_in_the_slab_ang": ["Ru 2.54, Ru 2.55, Ru 2.55", "Ru 2.51, Ru 2.56, Ru 2.58", "Ru 2.51, Ru 2.56, Ru 2.58"], "heights_over_the_clean_slab's_highest_atom_but_H_ang": [2.02, 2.03, 2.03], "largest_move_of_a_slab_atom_but_H_ang": 0.08, "bader_charge_e": 1.43, "atoms'_Hirshfeld_moments_muB": [4.3, -4.3, -4.3], "moment_of_the_cell_muB": -3.6, "work_function_eV": 4.06, "binding_within_the_cluster_lifted_off_and_frozen_eV": 1.94, "binding_of_that_frozen_cluster_to_the_slab_eV": 9.2, "distance_to_its_periodic_image_ang": 7.9, "atoms_from_its_middle_ang": ["Mn -1.42 -0.82 -0.01", "Mn 1.44 -0.85 0.00", "Mn -0.02 1.67 0.00"], "nearest_slab_atoms_ang": ["Ru 2.74 -1.60 -2.01", "Ru -0.02 3.17 -2.01", "Ru -2.77 -1.60 -2.01", "Ru -0.02 -1.63 -1.97", "Ru -1.42 0.80 -1.97", "Ru 1.37 0.79 -1.96"]}}, "lone_adatom": {"binding_against_the_free_atom_eV": {"r²SCAN+rVV10": 3.65, "RPBE": 3.05, "PBEsol": 3.99}, "in_r²SCAN+rVV10": {"each_atom's_nearest_in_the_slab_ang": ["Ru 2.54, Ru 2.54, Ru 2.54"], "heights_over_the_clean_slab's_highest_atom_but_H_ang": [1.97], "largest_move_of_a_slab_atom_but_H_ang": 0.07, "bader_charge_e": 0.59, "atoms'_Hirshfeld_moments_muB": [4.4], "moment_of_the_cell_muB": 3.7, "work_function_eV": 4.53}}, "free_atom's_unpaired_electrons": {"r²SCAN+rVV10": 5.0, "RPBE": 5.0, "PBEsol": 5.0}, "clean_slab_in_r²SCAN+rVV10": {"work_function_eV": 5.15}, "other_runs": "Those of the lone adatom, the clean slab and the other references are in this pair's record of two atoms, and each smaller cluster's in its own.", "run_times": ["search for a cluster's structures on the learned potential PET-MAD-S v1.6.0 (67 atoms): 472 s on 8 vCPUs (AMD EPYC).", "search for a cluster's structures on the learned potential PET-OMat-S v1.0.0 (67 atoms): 284 s on 8 vCPUs (AMD EPYC).", "r²SCAN+rVV10 points of a first look at a cluster (first steps chosen on PET-MAD-S v1.6.0, corrected to them), in the DFT code, 4 runs (67 atoms): 450 to 767 s each on 8 vCPUs (AMD EPYC, AMD EPYC 9755).", "r²SCAN+rVV10 points of a first look at a cluster (first steps chosen on PET-OMat-S v1.0.0, corrected to them), in the DFT code, 6 runs (67 atoms): 421 to 627 s each on 8 vCPUs (AMD EPYC, AMD EPYC 9755).", "r²SCAN+rVV10 points that relax a cluster (first steps chosen on PET-MAD-S v1.6.0, corrected to them), in the DFT code, 3 runs (67 atoms): 486 to 761 s each on 8 vCPUs (AMD EPYC 9755, Intel Xeon).", "r²SCAN+rVV10 points that relax a cluster (first steps chosen on PET-OMat-S v1.0.0, corrected to them), in the DFT code, 2 runs (67 atoms): 1,194 to 1,783 s each on 8 vCPUs (AMD EPYC 9755, Intel Xeon).", "r²SCAN+rVV10 points that relax a cluster, with the search for lower states (first steps chosen on PET-OMat-S v1.0.0, corrected to them), in the DFT code (67 atoms): 1,801 s on 16 vCPUs (Intel Xeon).", "RPBE points that relax a cluster, with the search for lower states (first steps chosen on PET-OMat-S v1.0.0, corrected to them), in the DFT code (67 atoms): 507 s on 16 vCPUs (Intel Xeon 6975P-C).", "PBEsol points that relax a cluster, with the search for lower states (first steps chosen on PET-OMat-S v1.0.0, corrected to them), in the DFT code (67 atoms): 395 s on 16 vCPUs (AMD EPYC).", "r²SCAN+rVV10 single points of a cluster lifted off its slab, with the search for lower states, in the DFT code (3 atoms): 229 s on 8 vCPUs (Intel Xeon)."]}